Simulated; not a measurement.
{"material": "P4/mmm CoPt(100) on Cmcm La₃TaO₇(001)", "family": "metals on semiconductors and insulators", "design": {"substrate": "La3TaO7", "film": "CoPt", "fit": 1}, "method": "One abrupt interface between two stoichiometric slabs in vacuum, at 0 K, with the film strained to the substrate. Indices are on the axes of each space group's standard setting. Each crystal was relaxed beforehand in r²SCAN+rVV10 in VASP. The learned potential PET-MAD ranked its faces and endings, and with D3 chose the arrangement, and but for magnetic metals and some other magnets set the film's thinning and inner displacements and each slab's far face, which DFT holds as they are. r²SCAN+rVV10 in our DFT code (PAW, 480 eV, dipole correction) relaxed up to 6 Å on each side of the interface, and the same atoms of each slab alone, for up to three pairs of endings. The values are those of the pair with the highest work of separation less the cost of its two cuts, which is the potential's less what the bare slabs gain in DFT. Band edges are those of the unstrained bulk crystals in HSE06, plus any spin–orbit shift from r²SCAN in VASP, lined up by the atoms' potentials in each slab's middle, and followed to the interface along any field there.", "check_against_measurements": {"summary": "The barriers were compared with published measurements on 249 pairs, whatever face was measured and with a pair's two barriers related by its measured gap, and were 0.45 eV off for electrons and 0.53 for holes (root mean square), with the largest misses on wide gaps. Their differences between two substrates under one metal beat predicting none, though for electrons only narrowly without the gaps of over 5 eV, but those between two metals on one substrate didn't: they were 0.44 eV off against 0.38, though 70% of those measured at 0.2 eV or more had the right sign. The works were compared with those of 62 pairs, mostly from liquid drops on ceramics or glass and then raised by 28% (the median by which the solid metals' calculated surface energies exceed their liquids' measured surface tensions), and were 0.76 J/m² too high on average, most of all on nitrides, SiC and diamond, and their differences were worse than predicting none (1.04 against 0.54 J/m²). The dipole is unchecked. Where two metals' barriers were calculated to differ by 0.65 eV or more, the measured difference was typically a third of that, so a ranking of metals is the calculation's, and may not hold in real contacts. The 25 electron barriers that were calculated at 0.6 eV or less, with 1.5 eV or more for holes, were 0.5 eV too low on average. About a fifth of the library was added after this comparison: most of its magnets, ordered alloys and semimetals, every crystal of over 24 atoms, and those with Pr, Nd or a noble gas. Eleven electron barriers with those metals, seven of them Cr's, were then 0.77 eV off, or 0.43 without Cr on BN, which was 2.2 eV too low. Three more were stopped unfinished.", "properties": {"electron barrier": {"bar": "missed, with an error in a change of substrate of 0.63 eV, against a bar of 0.40 and 1.31 for predicting no change", "least_change_taken_as_resolved": "0.65 eV"}, "hole barrier": {"bar": "missed, with an error in a change of substrate of 0.80 eV, against a bar of 0.40 and 1.71 for predicting no change", "least_change_taken_as_resolved": "0.8 eV"}}, "failed": {"a barrier's change between two metals on one substrate": "an error of 0.44 eV, against a bar of 0.40 and 0.38 for predicting no change", "work of separation": "an error in a change of 1.04 J/m², against a bar of 0.45 and 0.54 for predicting no change"}}, "known_limit": "Against measurements of liquid metals on crystals with a gap, this method's works of separation did worse than predicting no change. They are those of ideal, clean faces, and can be many times the measured ones, above all on diamond, SiC and nitrides.", "warnings": ["Nothing tests how far the two crystals would react in time, or whether this interface could be grown. Other faces, endings or oxygen contents can give very different values."], "caution": "Some of these results are doubtful; see the notes after them.", "substrate": {"formula": "La3TaO7", "space_group": "Cmcm", "lattice_lengths_A": [11.17, 7.529, 7.749], "face": "(001)", "cells_in_the_ending": 1, "outer_planes_before_relaxing": "LaTaO₂, O₂ at 0.5 Å, La₂O₃ at 2.2 Å", "on_the_relaxed_bare_face": "each element's outermost atom lies at a depth of 0.0 Å for O, 0.5 Å for La and 0.8 Å for Ta", "hse06_gap_eV": 4.93, "r2scan_rvv10_gap_without_spin_orbit_coupling_eV": 3.94, "spin_orbit_coupling_included": true, "bare_ionisation_energy_eV": 6.61, "bare_electron_affinity_eV": 1.68}, "film": {"formula": "CoPt", "space_group": "P4/mmm", "lattice_lengths_A": [2.672, 2.672, 3.711], "face": "(100)", "cells_in_the_ending": 1, "outer_planes_before_relaxing": "Co, Pt at 1.3 Å, Co at 2.7 Å", "on_the_relaxed_bare_face": "each element's outermost atom lies at a depth of 0.0 Å for Co and 0.9 Å for Pt", "note": "The lattice lengths are the unstrained crystal's, and the bare levels the strained film's.", "bare_work_function_eV": 4.53}, "fit": "4 cells of CoPt(100) on 1 of La₃TaO₇(001), with [02-1] along [1-10], in 42.1 Å² and 95 atoms; the film is strained by +4.5% and +1.4% in the plane and −3.3% along its normal", "values": {"electron_barrier_eV": 1.8, "hole_barrier_eV": 3.13, "work_of_separation_J_per_m2": 2.01, "shortest_distance_across_A": 1.87, "interface_dipole_eV": 1.05}, "standard_errors": {}, "definitions": {"electron_barrier_eV": "The substrate's conduction edge less the Fermi level.", "hole_barrier_eV": "The Fermi level less the substrate's valence edge.", "work_of_separation_J_per_m2": "The energy to part the interface into two relaxed slabs, with the film still strained.", "shortest_distance_across_A": "The shortest distance between an atom of the substrate and one of the film.", "interface_dipole_eV": "How far joining raises the film's levels against the substrate's, from where a common vacuum level puts them."}, "search": ["the learned potential PET-MAD, with D3's dispersion, relaxed 32 placings of 4 pairs of endings, and has a work of separation of 2.57 J/m² for this one", "La₃TaO₇ ends, before relaxing and in one cell of its face, in LaTaO₂, O₂ at 0.5 Å, La₂O₃ at 2.2 Å", "CoPt ends, before relaxing and in one cell of its face, in Co, Pt at 1.3 Å, Co at 2.7 Å", "CoPt's (100) is (110) on the fcc-like axes that are often used for it", "the potential has no spin, and was given Ni in place of Co", "in the search, ferromagnetic CoPt kept its bulk's structure throughout"], "other_endings": ["in the same DFT with La₃TaO₇ ending in La₂O₃, LaTaO₂ at 1.8 Å, O₂ at 2.2 Å, which ranks 0.47 J/m² behind: electron barrier 1.71 eV, hole barrier 3.22 eV, dipole +2.66 eV and work of separation 1.61 J/m², with a bare ionisation energy of 5.09 eV for La₃TaO₇ and Co–O nearest across (its joined cell's furthest atom, of Co, moved 0.61 Å; less sure, for an unsettled relaxation)", "in the same DFT with CoPt ending in Pt, Co at 1.3 Å, Pt at 2.7 Å, which ranks 0.47 J/m² behind: electron barrier 2.03 eV, hole barrier 2.90 eV, dipole +1.00 eV and work of separation 1.95 J/m², with a bare work function of 4.71 eV for CoPt and Pt–O nearest across (its joined cell's furthest atom, of O, moved 0.26 Å; less sure, for a rearranged bare slab)"], "bonding": "shortest distance across 1.87 Å (Co–O, the film's atom first); contacts within 1.17 times their covalent radii and 0.7 Å of both atoms' shortest: Co–O 9.5 per nm² at 1.87–2.07 Å, Co–Ta 2.4 per nm² at 2.76 Å, Pt–Ta 2.4 per nm² at 2.77 Å, Pt–La 2.4 per nm² at 3.12 Å", "structure": {"cell_A": [[6.735, 0.0, 0.0], [2.527, 6.243, 0.0], [0.0, 0.0, 44.8]], "symbols": "La La O O O O O La Ta O O La La O O O O O La Ta O O La La O O O O O La Ta O O La La O O O O O La Ta O O La La O O O O O La Ta O O Pt Co Pt Co Pt Co Pt Co Pt Co Pt Co Pt Co Pt Co Pt Co Pt Co Pt Co Pt Co Pt Co Pt Co Pt Co Pt Co Pt Co Pt Co Pt Co Pt Co", "substrate_atoms": 55, "positions_from_the_learned_potential_A": [[7.39, 3.21, 7.11], [3.52, 0.59, 7.1], [4.94, 2.66, 7.02], [1.3, 1.07, 7.05], [7.79, 5.44, 7.06], [2.67, 3.55, 8.59], [4.97, 5.1, 8.59], [2.64, 6.09, 8.79], [4.61, 3.15, 8.86], [6.55, 2.86, 9.23], [4.15, 1.25, 9.22], [1.71, 2.92, 10.84], [5.91, 5.76, 10.84], [4.33, 3.56, 10.83], [8.19, 5.26, 10.79], [1.31, 0.62, 10.8], [6.57, 2.74, 12.48], [4.26, 1.19, 12.48], [0.0, 0.0, 12.74], [4.63, 3.12, 12.74], [2.7, 3.5, 13.01], [5.0, 5.06, 13.01], [7.57, 3.29, 14.68], [3.37, 0.46, 14.68], [4.9, 2.72, 14.68], [1.09, 0.97, 14.68], [7.95, 5.59, 14.68], [2.7, 3.5, 16.35], [5.0, 5.06, 16.35], [0.0, 0.0, 16.62], [4.63, 3.12, 16.62], [6.57, 2.74, 16.88], [4.26, 1.19, 16.88], [1.69, 2.96, 18.55], [5.89, 5.79, 18.55], [4.36, 3.53, 18.55], [8.17, 5.27, 18.55], [1.31, 0.65, 18.55], [6.55, 2.75, 20.25], [4.26, 1.2, 20.26], [2.56, 6.2, 20.46], [4.63, 3.13, 20.57], [2.68, 3.54, 20.72], [4.98, 5.09, 20.71], [7.62, 3.24, 22.43], [3.4, 0.4, 22.43], [4.8, 2.88, 22.48], [1.13, 0.92, 22.38], [7.99, 5.54, 22.38], [2.71, 3.55, 24.25], [4.95, 5.07, 24.25], [2.57, 6.18, 24.24], [4.62, 3.14, 24.58], [6.57, 2.6, 24.41], [4.39, 1.14, 24.41], [2.39, 1.45, 37.78], [2.5, 3.79, 36.48], [2.39, 1.45, 35.19], [2.5, 3.79, 33.9], [2.39, 1.45, 32.61], [2.5, 3.79, 31.32], [2.39, 1.45, 30.02], [2.5, 3.79, 28.73], [2.39, 1.45, 27.44], [2.5, 3.79, 26.15], [2.61, 6.13, 37.78], [6.92, 2.23, 36.48], [2.61, 6.13, 35.19], [6.92, 2.23, 33.9], [2.61, 6.13, 32.61], [6.92, 2.23, 31.32], [2.61, 6.13, 30.02], [6.92, 2.23, 28.73], [2.61, 6.13, 27.44], [6.92, 2.23, 26.15], [7.03, 4.57, 37.78], [4.6, 0.67, 36.48], [7.03, 4.57, 35.19], [4.6, 0.67, 33.9], [7.03, 4.57, 32.61], [4.6, 0.67, 31.32], [7.03, 4.57, 30.02], [4.6, 0.67, 28.73], [7.03, 4.57, 27.44], [4.6, 0.67, 26.15], [4.71, 3.01, 37.78], [4.82, 5.35, 36.48], [4.71, 3.01, 35.19], [4.82, 5.35, 33.9], [4.71, 3.01, 32.61], [4.82, 5.35, 31.32], [4.71, 3.01, 30.02], [4.82, 5.35, 28.73], [4.71, 3.01, 27.44], [4.82, 5.35, 26.15]], "relaxed_positions_A": [[7.39, 3.21, 7.11], [3.52, 0.59, 7.1], [4.94, 2.66, 7.02], [1.3, 1.07, 7.05], [7.79, 5.44, 7.06], [2.67, 3.55, 8.59], [4.97, 5.1, 8.59], [2.64, 6.09, 8.79], [4.61, 3.15, 8.86], [6.55, 2.86, 9.23], [4.15, 1.25, 9.22], [1.71, 2.92, 10.84], [5.91, 5.76, 10.84], [4.33, 3.56, 10.83], [8.19, 5.26, 10.79], [1.31, 0.62, 10.8], [6.57, 2.74, 12.48], [4.26, 1.19, 12.48], [0.0, 0.0, 12.74], [4.63, 3.12, 12.74], [2.7, 3.5, 13.01], [5.0, 5.06, 13.01], [7.57, 3.29, 14.68], [3.37, 0.46, 14.68], [4.9, 2.72, 14.68], [1.09, 0.97, 14.68], [7.95, 5.59, 14.68], [2.7, 3.5, 16.35], [5.0, 5.06, 16.35], [0.0, 0.0, 16.62], [4.63, 3.12, 16.62], [6.57, 2.74, 16.88], [4.26, 1.19, 16.88], [1.69, 2.96, 18.55], [5.89, 5.79, 18.55], [4.36, 3.53, 18.55], [8.17, 5.27, 18.55], [1.31, 0.65, 18.55], [6.56, 2.75, 20.25], [4.25, 1.2, 20.25], [2.54, 6.22, 20.44], [4.62, 3.13, 20.54], [2.68, 3.52, 20.75], [4.99, 5.08, 20.75], [7.55, 3.26, 22.44], [3.4, 0.47, 22.43], [4.85, 2.79, 22.47], [1.12, 0.94, 22.38], [7.96, 5.56, 22.38], [2.71, 3.52, 24.18], [4.98, 5.05, 24.22], [2.55, 6.2, 24.18], [4.59, 3.15, 24.55], [6.57, 2.55, 24.51], [4.43, 1.1, 24.5], [2.4, 1.47, 37.84], [2.51, 3.81, 36.55], [2.4, 1.47, 35.26], [2.51, 3.81, 33.96], [2.4, 1.47, 32.67], [2.51, 3.81, 31.38], [2.41, 1.46, 30.04], [2.5, 3.8, 28.76], [2.33, 1.44, 27.38], [2.49, 3.76, 26.22], [2.61, 6.15, 37.84], [6.93, 2.25, 36.55], [2.61, 6.15, 35.26], [6.93, 2.25, 33.96], [2.61, 6.15, 32.67], [6.93, 2.25, 31.38], [2.61, 6.17, 30.03], [6.9, 2.25, 28.73], [2.59, 6.13, 27.3], [7.03, 2.39, 26.32], [7.03, 4.59, 37.84], [4.61, 0.69, 36.55], [7.03, 4.59, 35.26], [4.61, 0.69, 33.96], [7.03, 4.59, 32.67], [4.61, 0.69, 31.38], [7.03, 4.6, 30.04], [4.64, 0.72, 28.73], [7.06, 4.63, 27.39], [4.42, 0.63, 26.31], [4.72, 3.03, 37.84], [4.82, 5.37, 36.55], [4.72, 3.03, 35.26], [4.82, 5.37, 33.96], [4.72, 3.03, 32.67], [4.82, 5.37, 31.38], [4.73, 3.03, 30.03], [4.78, 5.34, 28.75], [4.67, 3.03, 27.32], [4.9, 5.37, 26.18]], "largest_force_eV_per_A": 0.07}, "notes_on_the_results": {"warnings": ["Alone, the slab of La₃TaO₇ has rearranged, moving an atom of O by 1.6 Å. Its bare levels are that slab's, and the work is measured against it."]}, "run_times": ["structure search with the learned potential PET-MAD and D3 (95 atoms): 222 s on 16 vCPUs (AMD EPYC).", "r²SCAN+rVV10 potentials and edges of a bulk crystal in our DFT code (22 atoms): 7 s on 16 vCPUs (AMD EPYC).", "HSE06 band edges of a bulk crystal in our DFT code (22 atoms): 7 s on 60 vCPUs (AMD EPYC).", "r²SCAN+rVV10 relaxation of a slab in our DFT code, 9 runs (40 to 95 atoms): 82 to 4,227 s each on 16 vCPUs (AMD EPYC, Intel Xeon).", "r²SCAN+rVV10 single point of a slab in our DFT code, 3 runs (95 atoms): 676 to 1,190 s each on 60 vCPUs (Intel Xeon).", "r²SCAN+rVV10 single point of a slab in our DFT code, 4 runs (40 to 55 atoms): 104 to 592 s each on 16 vCPUs (Intel Xeon)."]}